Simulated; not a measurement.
{"series": "On bare CaO(100), a reagent converts the oxide: one Ca atom leaves with Cl ligands, and the rest of the reagent stays", "what_changes": "the reagent", "about": "These values are gathered from the members' own records, and the series may have further members that aren't given here. A pair of members is compared in the methods that have both. The methods disagree on it if two put it in opposite orders, each by more than any stated margin, and it's otherwise too close to tell if one is within that margin. Signs are counted likewise. A percentage is null where the mean size is within the margin. Agreement between methods doesn't show that they're right.", "quantities": [{"quantity": "the energy of the conversion, in eV", "methods_and_checks": ["A model of a step in thermal atomic layer etching. Materials and reagents are varied systematically, so this pair needn't be a known or workable etch. Each value is the energy of its equation's right side less the left, so a large positive one is a very unfavourable step. What isn't in square brackets is a gas. Each gas is the one written molecule, though some would condense or form dimers, as those of Al and Ga do strongly. A conversion counts from the free reagent and the bare surface, so it includes the binding of all that stays. The merely adsorbed reagent may lie far lower, so a negative value doesn't show that the oxide is etched. Plane-wave PAW DFT, with no zero-point terms. Learned potentials proposed the structures, r²SCAN+rVV10 converged them, and any other method is a single point on those. RPBE has no dispersion term, so can put a state that dispersion binds, as it does a large adsorbed molecule, far too high. This sort of step hasn't been checked against measurements on surfaces. With two or more ligands on the atom, one search alone can miss a far lower form. "], "members": [{"member": "AlCl₃", "note": "[surface] + AlCl₃ → [converted surface, 1 Cl] + CaCl₂.", "r²SCAN+rVV10": -1.05, "HSE06-D3(BJ)": -1.14, "rev-vdW-DF2": -0.85, "RPBE": -1.06, "ωB97M-V": -1.15}, {"member": "BCl₃", "note": "[surface] + BCl₃ → [converted surface, 1 Cl] + CaCl₂.", "r²SCAN+rVV10": -1.2, "HSE06-D3(BJ)": -1.19, "rev-vdW-DF2": -1.01, "RPBE": -1.48, "ωB97M-V": -1.29}, {"member": "HfCl₄", "note": "[surface] + HfCl₄ → [converted surface, 2 Cl] + CaCl₂.", "r²SCAN+rVV10": -2.37, "HSE06-D3(BJ)": -2.59, "rev-vdW-DF2": -2.0, "RPBE": -1.94, "ωB97M-V": -2.67}, {"member": "SiCl₄", "note": "[surface] + SiCl₄ → [converted surface, 2 Cl] + CaCl₂.", "r²SCAN+rVV10": -2.79, "HSE06-D3(BJ)": -3.01, "rev-vdW-DF2": -2.37, "RPBE": -2.53, "ωB97M-V": -2.97}, {"member": "TiCl₄", "note": "[surface] + TiCl₄ → [converted surface, 2 Cl] + CaCl₂.", "r²SCAN+rVV10": -2.17, "HSE06-D3(BJ)": -2.48, "rev-vdW-DF2": -1.81, "RPBE": -1.98, "ωB97M-V": -2.45}, {"member": "WCl₆", "note": "[surface] + WCl₆ → [converted surface, 4 Cl] + CaCl₂.", "r²SCAN+rVV10": -5.62, "HSE06-D3(BJ)": -6.08, "rev-vdW-DF2": -4.92, "RPBE": -4.9, "ωB97M-V": -6.21}, {"member": "ZrCl₄", "note": "[surface] + ZrCl₄ → [converted surface, 2 Cl] + CaCl₂.", "r²SCAN+rVV10": -2.26, "HSE06-D3(BJ)": -2.55, "rev-vdW-DF2": -1.93, "RPBE": -1.85, "ωB97M-V": -2.6}], "agreement": {"margin": 0.03, "all methods but RPBE": {"on_each_member's_sign": {"agree": 7, "disagree": 0}, "on_each_pair's_order": {"agree": 21, "disagree": 0}}, "all methods": {"on_each_member's_sign": {"agree": 7, "disagree": 0}, "on_each_pair's_order": {"agree": 19, "disagree": 2}}, "HSE06-D3(BJ) against r²SCAN+rVV10": {"on_each_member's_sign": {"agree": 7, "disagree": 0}, "on_each_pair's_order": {"agree": 21, "disagree": 0}, "mean_difference": -0.226, "mean_absolute_difference_as_percent_of_the_mean_size": 9.2, "mean_absolute_difference_in_changes_between_members_as_percent_of_their_mean_size": 11.2}, "rev-vdW-DF2 against r²SCAN+rVV10": {"on_each_member's_sign": {"agree": 7, "disagree": 0}, "on_each_pair's_order": {"agree": 21, "disagree": 0}, "mean_difference": 0.367, "mean_absolute_difference_as_percent_of_the_mean_size": 14.7, "mean_absolute_difference_in_changes_between_members_as_percent_of_their_mean_size": 11.8}, "ωB97M-V against r²SCAN+rVV10": {"on_each_member's_sign": {"agree": 7, "disagree": 0}, "on_each_pair's_order": {"agree": 21, "disagree": 0}, "mean_difference": -0.269, "mean_absolute_difference_as_percent_of_the_mean_size": 10.8, "mean_absolute_difference_in_changes_between_members_as_percent_of_their_mean_size": 12.3}, "RPBE against r²SCAN+rVV10": {"on_each_member's_sign": {"agree": 7, "disagree": 0}, "on_each_pair's_order": {"agree": 19, "disagree": 2}, "mean_difference": 0.246, "mean_absolute_difference_as_percent_of_the_mean_size": 13.2, "mean_absolute_difference_in_changes_between_members_as_percent_of_their_mean_size": 24.0}}}]}